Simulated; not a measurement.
{"formula": "FrLiZnS2", "space_group": "I-4m2", "property": "Bader charges", "method": {"name": "r²SCAN, with Bader's analysis of the density", "program": "our DFT code", "known_error": "In our tests on over 100 crystals, our DFT code's and VASP's mean charges of an element differed by 0.01 e in the median, and by about 0.3 e at most, in perchlorates, where our DFT code's match a calculation with all the electrons."}, "notes": ["A Bader charge is not an oxidation state: in a salt it's usually smaller, and in an alloy it also counts how the atoms share the space.", "Our own script averages the atoms' charges, and gives any maximum of the density on a bond between two like atoms of a non-metal or metalloid to those atoms.", "The values leave out spin–orbit coupling.", "The remaining notes are on the crystal's structure and ground state.", "Nearly all the compounds of Fr from which the hull is built are copies of like elements' compounds, so a missing competing phase is likelier than usual.", "The gap in r²SCAN is typically 20 to 30% too narrow, by our tests."], "structure": {"cell": {"a": 4.074, "c": 14.397}, "sites": [["Fr", "2a", 0, 0, 0], ["Li", "2c", 0, 0.5, 0.25], ["Zn", "2d", 0, 0.5, 0.75], ["S", "4e", 0, 0, 0.3389]], "relaxed_in": "r²SCAN", "starting_structure": "a guess, made by putting other elements into another crystal's structure, with its cell estimated from like compounds, by learned potentials and a fit to DFT's volumes"}, "values": {"mean_charges_e": {"Fr": 0.82, "Li": 0.87, "Zn": 0.88, "S": -1.29}, "mean_basin_volumes_Å3": {"Fr": 38.5, "Li": 3.3, "Zn": 13.8, "S": 31.9}}, "ground_state": {"method": "r²SCAN", "program": "our DFT code", "energy_above_hull_meV_per_atom": 0, "magnetic_order": "none"}, "run_times": {"this_property": ["Our DFT code, r²SCAN single point with Bader charges (5 atoms, 400 k-points): 6 s on 4 vCPUs (AMD EPYC)."]}}